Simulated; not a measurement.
{"series": "Adsorption of N2 on bixbyite Y₂O₃(111)", "what_changes": "how the surface is ended", "about": "These values are gathered from the members' own records, and the series may have further members that aren't given here. A pair of members is compared in the methods that have both. The methods disagree on it if two put it in opposite orders, each by more than any stated margin, and it's otherwise too close to tell if one is within that margin. Signs are counted likewise. A percentage is null where the mean size is within the margin. Agreement between methods doesn't show that they're right.", "quantities": [{"quantity": "adsorption energy, in eV", "methods_and_checks": ["Plane-wave PAW DFT, with one adsorbate in a periodic slab's cell. A learned potential proposed the poses, r²SCAN+rVV10 relaxed the best, and the other functionals took its lowest structure, which they relaxed again on metals and left as it was elsewhere, so another form may be lower in them. Each value is for the lowest structure found in which the adsorbate stays whole, counted from the clean slab and the free adsorbate, and is negative for binding. A member that reacted in every start, or in effect in its lowest structure, is missing. Reactions weren't searched for and no barrier was calculated, so a member with no remark on a lower product may be only metastable too. Members can also differ in their cell, as each one's coverage shows, and unlike surfaces in their slab's thickness and in how fully they're ended."], "members": [{"member": "bare bixbyite Y₂O₃(111)", "note": "0.5 per nm²; N bonded to the surface's Y at 2.75 Å", "r²SCAN+rVV10": -0.3, "rev-vdW-DF2": -0.26, "RPBE-D3": -0.23, "HSE06-D3": -0.3, "ωB97M-V": -0.28}, {"member": "fluorinated bixbyite Y₂O₃(111), with 3.1 bridging F per nm²", "note": "0.5 per nm²; N bonded to the surface's Y at 2.73 Å; its class is unchecked against measurements", "r²SCAN+rVV10": -0.3, "rev-vdW-DF2": -0.27, "RPBE-D3": -0.24, "HSE06-D3": -0.33, "ωB97M-V": -0.29}, {"member": "hydroxylated bixbyite Y₂O₃(111), with 3.1 bridging OH per nm²", "note": "0.5 per nm²; N bonded to the surface's Y at 2.76 Å; its class is unchecked against measurements", "r²SCAN+rVV10": -0.27, "rev-vdW-DF2": -0.22, "RPBE-D3": -0.19, "HSE06-D3": -0.27, "ωB97M-V": -0.25}], "agreement": {"margin": 0.05, "all methods": {"on_each_member's_sign": {"agree": 3, "disagree": 0}, "on_each_pair's_order": {"agree": 0, "disagree": 0, "too_close_to_tell": 3}}, "rev-vdW-DF2 against r²SCAN+rVV10": {"on_each_member's_sign": {"agree": 3, "disagree": 0}, "on_each_pair's_order": {"agree": 0, "disagree": 0, "too_close_to_tell": 3}, "mean_difference": 0.04, "mean_absolute_difference_as_percent_of_the_mean_size": 13.8, "mean_absolute_difference_in_changes_between_members_as_percent_of_their_mean_size": null}, "RPBE-D3 against r²SCAN+rVV10": {"on_each_member's_sign": {"agree": 3, "disagree": 0}, "on_each_pair's_order": {"agree": 0, "disagree": 0, "too_close_to_tell": 3}, "mean_difference": 0.07, "mean_absolute_difference_as_percent_of_the_mean_size": 24.1, "mean_absolute_difference_in_changes_between_members_as_percent_of_their_mean_size": null}, "HSE06-D3 against r²SCAN+rVV10": {"on_each_member's_sign": {"agree": 3, "disagree": 0}, "on_each_pair's_order": {"agree": 0, "disagree": 0, "too_close_to_tell": 3}, "mean_difference": -0.01, "mean_absolute_difference_as_percent_of_the_mean_size": 3.4, "mean_absolute_difference_in_changes_between_members_as_percent_of_their_mean_size": null}, "ωB97M-V against r²SCAN+rVV10": {"on_each_member's_sign": {"agree": 3, "disagree": 0}, "on_each_pair's_order": {"agree": 0, "disagree": 0, "too_close_to_tell": 3}, "mean_difference": 0.0167, "mean_absolute_difference_as_percent_of_the_mean_size": 5.7, "mean_absolute_difference_in_changes_between_members_as_percent_of_their_mean_size": null}}}]}